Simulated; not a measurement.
{"formula": "Na8HfP4", "space_group": "Fd-3m", "property": "effective masses", "method": {"name": "r²SCAN without spin–orbit coupling or phonons, as the bare bands' conductivity masses, averaged over each edge's carriers at 300 K", "program": "The DFT code and BoltzTraP2 26.3.1", "known_error": "In our tests against HSE06 with spin–orbit coupling, r²SCAN's mean masses were 8% off for the electrons of 12 semiconductors and 13% off for the holes of nine, which were mostly too light."}, "notes": ["The distance to the next band is the least at one k-point, among the states within 0.1 eV of the edge.", "The remaining notes are on the crystal's structure and ground state.", "The gap in r²SCAN is typically 20 to 30% too narrow, by our tests."], "values": {"electron_mass_mₑ": 0.63, "electron_density_of_states_mass_mₑ": 0.57, "effective_density_of_conduction_states_at_300_K_per_cm3": 1.1e+19, "conduction_bottom_at": "Γ", "distance_to_the_next_conduction_band_eV": 0.29, "hole_mass_mₑ": 1.7, "hole_density_of_states_mass_mₑ": 3.1, "effective_density_of_valence_states_at_300_K_per_cm3": 1.4e+20, "valence_top_at": "Γ", "distance_to_the_next_valence_band_eV": 0.0}, "structure": {"origin_choice": 2, "cell": {"a": 13.573}, "sites": [["Na", "16c", 0, 0, 0], ["Na", "48f", 0.4047, 0.125, 0.125], ["Hf", "8a", 0.125, 0.125, 0.125], ["P", "32e", 0.2316, 0.2316, 0.2316]], "relaxed_in": "r²SCAN", "starting_structure": "a guess, made by putting other elements into another crystal's structure, and relaxing or resizing it with learned potentials"}, "ground_state": {"method": "r²SCAN", "program": "dft", "energy_above_hull_meV_per_atom": 0, "magnetic_order": "none"}, "notes_on_the_results": {"notes": ["Three bands meet at the valence top, to within 5 meV."]}, "run_times": {"this_property": ["r²SCAN single point with band energies (26 atoms, 16 k-points, bands at 10 k-points): 20 s on 4 vCPUs (Intel Xeon).", "r²SCAN single point with band energies, 4 runs (26 atoms, 16 k-points): from 9 s (bands at 14 k-points) to 54 s (bands at 320 k-points) on 16 vCPUs (Intel Xeon), summing to 2.2 min.", "BoltzTraP2, band interpolation and Boltzmann transport (26 atoms, 10 bands, 59 irreducible k-points): 4 s on 4 vCPUs (Intel Xeon).", "Together these used 37 vCPU-minutes."]}}